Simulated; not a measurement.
{"film": "amorphous In–Ga–Zn oxide (In:Ga:Zn = 1:2:1)", "defect": "one added O", "series": "Added O atoms in amorphous In–Ga–Zn oxide (In:Ga:Zn = 1:2:1), from site to site", "method": "Plane-wave PAW DFT in our DFT code, at the one k-point (¼, ¼, ¼) and at the film's own fixed lattice. r²SCAN found the structures, with the middle of a smooth cutoff at 330 eV in the searches and then at 540 eV. HSE06, DD-PBE0 and HISS are single points at those structures, at 510 eV. DD-PBE0 has 1/ε∞ = 0.287 of exact exchange, by the film's calculated ε∞, and HISS is a double range-separated hybrid. An even number of electrons was relaxed without spin, and then tested for a lower magnetic state in r²SCAN, but in the hybrids only at a peroxide's saddles with a narrow gap. \"HSE06, relaxed\" is no single point, but has each structure converged again in HSE06. At each charge DFT relaxed starting structures about the site. Where a first round of those gave a form of the wanted sort, with an even number of electrons, a learned potential proposed more. The lowest form of that sort was taken, which needn't be the lowest in the cell. Where hops were searched, it then settled, step by step, into any lower minimum that it reaches with its charge kept, either over less than 0.2 eV or, if that minimum is no hop away, by a way no higher than its lowest hop. The film wasn't annealed about it. At −2 the added O is an oxide ion like the rest, and is taken to be the one that is left over when all O are matched to the perfect film's sites by the least movement. At 0 two O are bonded, as a peroxide. The first starts lay within about 3.5 Å of the chosen O, and were followed wherever they relaxed to. The charge −1, which has one hole within 4.2 Å of the added O, was searched from their forms. A single hole counts as trapped if two atoms have at least 0.45 of its spin in r²SCAN, by Hirshfeld's moments. r²SCAN tends to spread a hole, and to distort the film too little about it. It may find none where a hybrid would, and the hybrids' single points may bind one too weakly. That, or a missed form, would make the correlation energy U too low. So a hole was also relaxed in HSE06 directly, with the metals pushed back from one O near the defect, and the spin set there. It began from r²SCAN's lowest minimum, or from the form with no hole, and r²SCAN's starts may include its result. In \"HSE06, relaxed\", levels and comparisons between sites take the lower of the two forms, unless that hole went over 4.2 Å away. Where it's over 0.1 eV the lower, those comparisons leave out the other methods' values that involve this charge, as a film's means always do. They leave out those values in every method where HSE06's hole didn't stay at the defect, and r²SCAN's lies over 0.2 eV above one that spread or went elsewhere. A hop moves the defect by over 1.5 Å, or changes which anions are bonded to each other. It keeps its charge all the way, and in r²SCAN has a barrier back of at least 0.15 eV. Ways on which the charge leaves for a band weren't aimed at, and don't count. An oxide ion often moves by pushing on the next, so any O within 3 Å of it may make that move. But where the spare's own place moves no more than 1.5 Å, it's called a rearrangement, and isn't ranked among the ion's hops. A peroxide's paths were searched without spin, so a lower one on which its two holes part would be missed. A hop's barrier is r²SCAN's highest saddle over the start, with no zero-point energy or correction for images. Where it has several, those within 0.1 eV of that one were tested too, and some lower ones, as where its prefactor is large. So was every saddle at which a peroxide's bond is over 1.6 Å long, or shared with a third O, as the hybrids raise those. Its rate adds the waiting time over any of them that lengthens the wait by a quarter or more in some method. An untested one may still be the slowest. A rate is along that one way, and counts no time in any minimum but the start. A hop's end may fall further. A single hop may be undone, so these aren't the activation energies of diffusion. Climbing-image nudged elastic bands (NEBs) ran towards the likeliest neighbouring minima. A saddle was sought at each hump, and any that converged was relaxed down both sides, until saddles, or NEBs with no hump, joined the two ends, or a few rounds had run. The lowest hops found are given, with each sort of end in turn. Rates are from harmonic transition-state theory with quantum modes and no thermal expansion, times Skodje and Truhlar's tunnelling factor for a parabolic barrier. A prefactor is one saddle's rate divided by exp(−barrier/kT), so it includes the zero-point energy, which the barrier leaves out. Every method's rate has r²SCAN's prefactor, in which any other mode within 15 cm⁻¹ of zero counts as 15. The modes are the whole cell's, at the lower cutoff. Structures and charges are r²SCAN's. A way that was still unjoined after a few rounds of NEBs was dropped, unless those put it under every joined hop, in which case more were run. In, Ga and Zn count as bonded to O, F or N within 2.65, 2.35 and 2.5 Å, and to Cl within 0.35 more. Two anions are bonded within 2.1 Å, or 2.3 with Cl. A metal's count of O leaves out an added O₂. Its bond to O is broken or made if it passes that length by 0.15 Å on both sides.", "film's_making": "The film is modelled by 8 cubic, periodic and stoichiometric cells of 171 atoms, with no surface and no hydrogen of their own. A learned potential cooled each from a melt, at 10 K/ps from 1,900 to 700 K, at no pressure. r²SCAN relaxed the cells to zero pressure, though a cube keeps a shear stress of about 1 GPa, and aged them: it put a vacancy (neutral, and +2) or a proton at each O, or a hydride beside each metal atom, relaxed, undid that and relaxed again, and kept any form that was over 0.04 eV lower with no O–O or metal–metal bond. A wider search can still find lower ones. A sputtered or ALD film isn't made so, and its structure may differ.", "known_errors": "At 14 sites of seven such defects in two compositions, r²SCAN's search was repeated with about twice the starts and paths. Two, of F and Cl in an O's place, found lower starts and hadn't ended. Of the others' 14 lowest barriers, eight stayed within 0.05 eV, and six fell, by 3 to 23%, so a lower hop is often missed. Converged again in cells four times as large, in r²SCAN at the lower cutoff, 13 barriers moved by 0.06 eV (root mean square; 4% of their mean), and one of them by about 20%. Another, which moves 26 atoms, didn't converge there. At the same structures, 94 r²SCAN barriers, none of them O₂'s, differed in VASP by 0.05 eV (root mean square; 4% of their mean), and the oxide ion's by 9%. Against the RPA at the same structures, 131 barriers of F, Cl, N₂ and the oxide ion differed by 8% in r²SCAN, 4% in HSE06, 5% in DD-PBE0 and 14% in HISS (root mean squares, over their mean of 1.3 eV). But 31 of a peroxide were on average 5% under the RPA's in r²SCAN, and 28% over it in HSE06, 33% in DD-PBE0 and 55% in HISS. These defects' prefactors weren't tested, and nor was the harmonic approximation.", "lab_check": "We know of no measured barrier or rate that is surely this defect's, so these values are unchecked.", "cell": {"atoms": "In18 Ga36 Zn18 O99", "side_Å": 12.93, "film's_density_g/cm³": 5.66}, "site": "cell 8, site 113, an O that was chosen at random, apart from its cell's others", "charges": [{"charge": "−2", "start": {"it_is": "an oxide ion", "its_anions": [{"atom": "O", "its_metals_(and_how_many_O_each_has)": "Ga at 2.02 Å (6 O), Zn at 2.05 Å (5 O), In at 2.08 Å (6 O), In at 2.43 Å (6 O)", "Bader_charge_e": -1.29}]}, "other_charges'_lowest_forms,_with_electrons_at_the_conduction_edge": {"0": {"away_Å": 4.9, "over_this_start,_with_that_move_but_no_barrier_eV": {"r²SCAN": 2.04, "HSE06": 2.33, "DD-PBE0": 3.23, "HISS": 3.16, "HSE06, relaxed": 2.37}}, "−1": {"away_Å": 0.5, "over_this_start,_with_that_move_but_no_barrier_eV": {"r²SCAN": 1.17, "HSE06": 1.52, "DD-PBE0": 1.98, "HISS": 2.0, "HSE06, relaxed": 1.54}}}, "search": "64 relaxations at neighbouring places, 32 NEBs and 35 saddles, some of which may be the same", "hops": [{"hop": "the spare oxide ion moves on", "found_by": "the search from cell 8, site 91, which reached this same start", "the_spare's_place_moves,_whichever_O_takes_it,_by_Å": 6.5, "saddles_on_the_way": 1, "film's_change": {"furthest_move": "O by 1.53 Å", "move_over_0.5_Å": "3 O and 1 Zn", "bonds_broken": "1 Ga–O and 2 Zn–O", "bonds_made": "2 Ga–O and 1 Zn–O"}, "saddle": {"its_unstable_mode_moves_most": "Zn", "moving_O's_metals": "Ga at 1.92 Å (5 O), In at 2.15 Å (6 O), Zn at 2.20 Å (5 O), Ga at 2.27 Å (5 O)", "atoms_within_3.5_Å_of_the_moving_O_xyz": "O 0.00 0.00 0.00; Ga -0.52 -1.84 -0.07; In 1.01 -0.07 1.90; Zn 1.89 0.94 -0.62; Ga -1.99 0.41 -1.02; O -1.64 -1.40 -1.58; O 0.03 -2.02 1.85; O -1.03 1.69 -1.90; O 2.67 -0.44 0.54; O -2.72 0.08 0.67; O 1.76 1.93 1.43; Ga -2.15 1.36 1.78; O -0.50 1.44 2.71; O 0.84 -3.03 -0.49; O 1.88 1.05 -2.65; Ga 0.23 2.99 1.63; O -1.57 2.92 0.88", "imaginary_wavenumber_cm⁻¹": 76}, "end": {"it_is": "an oxide ion", "its_anions": [{"atom": "O", "its_metals_(and_how_many_O_each_has)": "Ga at 1.84 Å (5 O), Ga at 1.93 Å (5 O), Zn at 2.00 Å (4 O)", "Bader_charge_e": -1.31}]}, "end_over_the_start_eV": {"r²SCAN": 0.1, "HSE06": -0.02, "DD-PBE0": -0.05, "HISS": -0.14, "HSE06, relaxed": -0.02}, "barrier_eV": {"r²SCAN": 0.29, "HSE06": 0.26, "DD-PBE0": 0.26, "HISS": 0.27, "HSE06, relaxed": 0.26}, "barrier's_range_across_methods": {"eV": 0.03, "percent_of_their_mean": 11}, "zero-point_change_eV": -0.01, "rates": {"100 °C": {"prefactor_THz": 9.9, "log10_of_the_rate_per_second": {"r²SCAN": 9.1, "HSE06": 9.5, "DD-PBE0": 9.4, "HISS": 9.4, "HSE06, relaxed": 9.5}, "range_in_decades": 0.4}, "250 °C": {"prefactor_THz": 9.6, "log10_of_the_rate_per_second": {"r²SCAN": 10.2, "HSE06": 10.5, "DD-PBE0": 10.4, "HISS": 10.4, "HSE06, relaxed": 10.5}, "range_in_decades": 0.3}, "400 °C": {"prefactor_THz": 9.5, "log10_of_the_rate_per_second": {"r²SCAN": 10.8, "HSE06": 11.0, "DD-PBE0": 11.0, "HISS": 11.0, "HSE06, relaxed": 11.1}, "range_in_decades": 0.2}}}, {"hop": "the spare oxide ion moves on", "the_spare's_place_moves,_whichever_O_takes_it,_by_Å": 1.86, "saddles_on_the_way": 2, "film's_change": {"furthest_move": "O by 1.86 Å", "move_over_0.5_Å": "6 O, 3 Zn and 1 In", "bonds_broken": "3 In–O, 2 Ga–O and 4 Zn–O", "bonds_made": "3 In–O and 5 Zn–O"}, "saddle": {"its_unstable_mode_moves_most": "O", "moving_O's_metals": "In at 2.05 Å (6 O), In at 2.08 Å (6 O), Zn at 2.17 Å (5 O)", "atoms_within_3.5_Å_of_the_moving_O_xyz": "O 0.00 0.00 0.00; In -0.05 -0.86 -1.86; In -1.70 1.08 0.50; Zn 0.50 -0.14 2.11; O 2.13 -0.66 1.19; Ga 2.48 0.74 -0.43; O -1.91 0.87 -1.71; O -1.31 0.39 2.43; O 0.14 -2.73 -0.66; O 2.24 -0.92 -1.50; O -2.95 -0.76 0.31; In -1.71 -2.53 0.20; O 1.77 2.50 -0.43; O -0.98 3.01 0.17; In 2.10 -2.51 0.21; O 1.68 1.51 2.54; O -2.08 -1.93 -1.98", "imaginary_wavenumber_cm⁻¹": 124}, "end": {"it_is": "an oxide ion", "its_anions": [{"atom": "O", "its_metals_(and_how_many_O_each_has)": "In at 2.11 Å (6 O), In at 2.11 Å (6 O), Zn at 2.14 Å (5 O), In at 2.23 Å (6 O)", "Bader_charge_e": -1.28}]}, "end_over_the_start_eV": {"r²SCAN": 0.36, "HSE06": 0.38, "DD-PBE0": 0.39, "HISS": 0.48, "HSE06, relaxed": 0.38}, "barrier_eV": {"r²SCAN": 0.65, "HSE06": 0.68, "DD-PBE0": 0.71, "HISS": 0.82, "HSE06, relaxed": 0.68}, "barrier's_range_across_methods": {"eV": 0.17, "percent_of_their_mean": 24}, "zero-point_change_eV": -0.05, "rates": {"100 °C": {"prefactor_THz": 61.0, "log10_of_the_rate_per_second": {"r²SCAN": 5.0, "HSE06": 4.5, "DD-PBE0": 4.2, "HISS": 2.7, "HSE06, relaxed": 4.6}, "range_in_decades": 2.3}, "250 °C": {"prefactor_THz": 50.0, "log10_of_the_rate_per_second": {"r²SCAN": 7.4, "HSE06": 7.1, "DD-PBE0": 6.9, "HISS": 5.8, "HSE06, relaxed": 7.2}, "range_in_decades": 1.6}, "400 °C": {"prefactor_THz": 46.0, "log10_of_the_rate_per_second": {"r²SCAN": 8.8, "HSE06": 8.5, "DD-PBE0": 8.4, "HISS": 7.5, "HSE06, relaxed": 8.6}, "range_in_decades": 1.3}}}, {"hop": "the spare oxide ion moves on", "the_spare's_place_moves,_whichever_O_takes_it,_by_Å": 4.2, "saddles_on_the_way": 1, "film's_change": {"furthest_move": "O by 2.41 Å", "move_over_0.5_Å": "11 O, 2 Ga and 1 Zn", "bonds_broken": "5 In–O, 3 Ga–O and 1 Zn–O", "bonds_made": "3 In–O, 3 Ga–O and 3 Zn–O"}, "saddle": {"its_unstable_mode_moves_most": "O", "moving_O's_metals": "Ga at 1.77 Å (4 O), In at 2.02 Å (5 O)", "atoms_within_3.5_Å_of_the_moving_O_xyz": "O 0.00 0.00 0.00; Ga 1.37 1.06 0.36; In -1.37 -1.05 -1.04; O 0.74 -1.17 2.43; O -1.10 -2.64 0.26; O 0.69 2.78 0.45; O 2.29 1.68 -1.18; O -2.97 0.39 -0.71; In 0.82 -2.76 1.12; O 2.74 0.53 1.46; O -0.95 -0.88 -3.02; O 0.78 -2.77 -1.62; Zn -0.76 -0.35 3.21", "imaginary_wavenumber_cm⁻¹": 93}, "end": {"it_is": "an oxide ion", "its_anions": [{"atom": "O", "its_metals_(and_how_many_O_each_has)": "Ga at 1.89 Å (6 O), Ga at 1.93 Å (6 O), Ga at 1.97 Å (6 O)", "Bader_charge_e": -1.35}]}, "end_over_the_start_eV": {"r²SCAN": 0.28, "HSE06": 0.3, "DD-PBE0": 0.31, "HISS": 0.34, "HSE06, relaxed": 0.28}, "barrier_eV": {"r²SCAN": 1.0, "HSE06": 0.99, "DD-PBE0": 0.98, "HISS": 0.96, "HSE06, relaxed": 0.98}, "barrier's_range_across_methods": {"eV": 0.04, "percent_of_their_mean": 4}, "zero-point_change_eV": -0.01, "rates": {"100 °C": {"prefactor_THz": 490.0, "log10_of_the_rate_per_second": {"r²SCAN": 1.2, "HSE06": 1.3, "DD-PBE0": 1.5, "HISS": 1.7, "HSE06, relaxed": 1.4}, "range_in_decades": 0.5}, "250 °C": {"prefactor_THz": 560.0, "log10_of_the_rate_per_second": {"r²SCAN": 5.1, "HSE06": 5.2, "DD-PBE0": 5.3, "HISS": 5.5, "HSE06, relaxed": 5.3}, "range_in_decades": 0.4}, "400 °C": {"prefactor_THz": 600.0, "log10_of_the_rate_per_second": {"r²SCAN": 7.3, "HSE06": 7.4, "DD-PBE0": 7.4, "HISS": 7.6, "HSE06, relaxed": 7.4}, "range_in_decades": 0.3}}, "notes": ["Much of the cell rearranges on the way, so its barrier and prefactor may depend strongly on the cell's size."]}], "barriers_of_the_other_hops_that_were_found,_in_r²SCAN_at_the_lower_cutoff_eV": [1.01, 1.26], "notes": ["While its hops were searched, it settled 0.50 eV under the first search's lowest form, in r²SCAN, and they start from there."]}, {"charge": "0", "start": {"it_is": "a peroxide ion", "bonds": ["O–O at 1.465 Å"], "its_anions": [{"atom": "O", "its_metals_(and_how_many_O_each_has)": "Ga at 1.93 Å (6 O), Zn at 1.99 Å (5 O)", "Bader_charge_e": -0.72}, {"atom": "O", "its_metals_(and_how_many_O_each_has)": "Ga at 1.84 Å (4 O)", "Bader_charge_e": -0.7}]}, "other_charges'_lowest_forms,_with_electrons_at_the_conduction_edge": {"−1": {"away_Å": 4.6, "over_this_start,_with_that_move_but_no_barrier_eV": {"r²SCAN": -0.87, "HSE06": -0.81, "DD-PBE0": -1.25, "HISS": -1.15, "HSE06, relaxed": -0.84}}, "−2": {"away_Å": 4.9, "over_this_start,_with_that_move_but_no_barrier_eV": {"r²SCAN": -2.04, "HSE06": -2.33, "DD-PBE0": -3.23, "HISS": -3.16, "HSE06, relaxed": -2.37}}}, "search": "36 relaxations at neighbouring places, 16 NEBs and 22 saddles, some of which may be the same", "hops": [{"hop": "the O–O bond passes to another pair of O", "saddles_on_the_way": 2, "film's_change": {"furthest_move": "O by 1.89 Å", "move_over_0.5_Å": "1 O and 1 Zn", "bonds_broken": "1 Ga–O and 1 Zn–O", "bonds_made": "1 Ga–O and 1 Zn–O"}, "saddle": {"its_unstable_mode_moves_most": "O", "bonds": ["O–O at 1.887 Å"], "its_anions": [{"atom": "O", "its_metals_(and_how_many_O_each_has)": "Ga at 1.97 Å (5 O), Ga at 1.98 Å (4 O), Ga at 2.02 Å (5 O)", "Bader_charge_e": -1.03}, {"atom": "O", "its_metals_(and_how_many_O_each_has)": "Ga at 2.04 Å (5 O), Zn at 2.17 Å (4 O), Zn at 2.48 Å (5 O)", "Bader_charge_e": -0.69}], "moving_O's_metals": "Ga at 2.04 Å (5 O), Zn at 2.17 Å (4 O), Zn at 2.48 Å (5 O)", "atoms_within_3.5_Å_of_the_moving_O_xyz": "O 0.00 0.00 0.00; O 1.69 -0.63 -0.57; Ga 0.51 1.86 0.64; O -1.38 1.54 0.51; Zn -1.36 -0.11 -1.69; Zn -0.84 -1.43 1.85; Ga 1.49 0.89 -1.82; O -0.26 1.28 -2.32; O 1.71 1.08 1.81; Ga 2.54 -0.67 1.21; O -2.59 -0.96 1.10; O 1.88 2.23 -0.65; O 1.34 -1.43 2.48; O -1.53 -2.02 -1.96; Ga -3.24 0.78 0.64; Zn -2.78 -2.01 -0.43", "imaginary_wavenumber_cm⁻¹": 326}, "end": {"it_is": "a peroxide ion", "bonds": ["O–O at 1.516 Å"], "its_anions": [{"atom": "O", "its_metals_(and_how_many_O_each_has)": "Ga at 2.05 Å (5 O), Ga at 2.05 Å (4 O), Ga at 2.08 Å (5 O)", "Bader_charge_e": -0.81}, {"atom": "O", "its_metals_(and_how_many_O_each_has)": "Zn at 2.17 Å (4 O), Zn at 2.24 Å (5 O)", "Bader_charge_e": -0.65}]}, "end_over_the_start_eV": {"r²SCAN": 0.81, "HSE06": 0.94, "DD-PBE0": 0.97, "HISS": 1.08, "HSE06, relaxed": 0.93}, "barrier_eV": {"r²SCAN": 1.28, "HSE06": 1.8, "DD-PBE0": 1.92, "HISS": 2.26, "HSE06, relaxed": 1.78}, "barrier's_range_across_methods": {"eV": 0.98, "percent_of_their_mean": 54}, "zero-point_change_eV": -0.08, "rates": {"100 °C": {"prefactor_THz": 75.0, "log10_of_the_rate_per_second": {"r²SCAN": -3.4, "HSE06": -10.4, "DD-PBE0": -12.0, "HISS": -16.6, "HSE06, relaxed": -10.1}, "range_in_decades": 13.2}, "250 °C": {"prefactor_THz": 51.0, "log10_of_the_rate_per_second": {"r²SCAN": 1.4, "HSE06": -3.6, "DD-PBE0": -4.8, "HISS": -8.0, "HSE06, relaxed": -3.4}, "range_in_decades": 9.4}, "400 °C": {"prefactor_THz": 43.0, "log10_of_the_rate_per_second": {"r²SCAN": 4.1, "HSE06": 0.1, "DD-PBE0": -0.7, "HISS": -3.3, "HSE06, relaxed": 0.3}, "range_in_decades": 7.3}}}], "barriers_of_the_other_hops_that_were_found,_in_r²SCAN_at_the_lower_cutoff_eV": [1.41, 1.56, 1.66, 1.72, 1.81, 2.33, 2.58], "notes": ["In r²SCAN, HSE06, DD-PBE0, HISS and relaxed HSE06, another charge's lowest form lies under the top of every hop that was found, so it may sooner change its charge in a film that has free electrons. Doing so in place may take more."]}], "note_on_the_runs": "A run of rough relaxations has up to four, with the time of all and the steps of the longest.", "run_times": ["rough r²SCAN relaxations of a search, in our DFT code, 39 runs (172 atoms): 280 to 3,617 s each on 4 vCPUs (AMD EPYC, Intel Xeon).", "rough r²SCAN bands, with their saddles and descents, in our DFT code, 73 runs (172 atoms): 319 to 15,537 s each on 4 vCPUs (AMD EPYC, Intel Xeon).", "r²SCAN saddle search and single point, in our DFT code, 5 runs (172 atoms): 249 to 1,736 s each on 8 vCPUs (AMD EPYC, Intel Xeon).", "single points in HSE06, DD-PBE0, HISS, with the search for lower states, in our DFT code, 8 runs (172 atoms): 755 to 2,480 s each on 16 vCPUs (AMD EPYC, Intel Xeon).", "HSE06 saddle search and single point, in our DFT code, 5 runs (172 atoms): 586 to 1,294 s each on 16 vCPUs (AMD EPYC, Intel Xeon).", "r²SCAN relaxation and single point, in our DFT code, 5 runs (172 atoms): 160 to 442 s each on 8 vCPUs (AMD EPYC, Intel Xeon).", "HSE06 relaxation and single point, in our DFT code, 4 runs (172 atoms): 425 to 1,392 s each on 16 vCPUs (AMD EPYC, Intel Xeon).", "the whole cell's rough r²SCAN force constants, by finite differences, in our DFT code, 5 runs (172 atoms): 11,366 to 14,966 s each on 4 vCPUs (AMD EPYC).", "single points in HSE06, DD-PBE0, HISS, with the search for lower states, in our DFT code, 2 runs (172 atoms): 68 to 84 s each on one H100.", "HSE06 relaxation and single point, in our DFT code (172 atoms): 33 s on one H100.", "the whole cell's rough r²SCAN force constants, by finite differences, in our DFT code, 3 runs (172 atoms): 181 to 208 s each on one H100."]}